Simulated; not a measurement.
{"series": "Wet etching by H₂O₂ with F⁻, as an oxidant, with 3 further water molecules: Ge–H, with SiH₃ or GeH₃ on the centre", "what_changes": "the number of GeH₃ groups on the centre", "about": "These values are gathered from the members' own records, and the series may have further members that aren't given here. A pair of members is compared in the methods that have both. The methods disagree on it if two put it in opposite orders, each by more than any stated margin, and it's otherwise too close to tell if one is within that margin. Signs are counted likewise. A percentage is null where the mean size is within the margin. Agreement between methods doesn't show that they're right.", "quantities": [{"quantity": "the free-energy barrier at 25 °C, in kJ/mol, as the largest rise from the separate reactants, their complex or an intermediate", "methods_and_checks": ["Each cluster is a free molecule, whose name gives the bond that breaks after a dash, or as atoms 1 and 2 of its SMILES, and one step's rate isn't a film's etch rate. The functionals' values are def2-TZVPD single points by PySCF 2.15.1, in SMD water unless another continuum is named, on B3LYP-D4's structures, which a learned potential proposed, and with B3LYP-D4's vibrations. Any CCSD(T) is Psi4 1.11's DLPNO, with MP2's correction to the basis limit and ωB97M-V's solvation. The separate reactants are the cluster alone, and the etchant with its waters, each at 1 mol/L but for water, which is pure. Every method's barrier is along the path whose top is the lowest found by ωB97M-V, though it may start from a minimum beside that path, and every method's highest free energy is on that same path, which needn't be the lowest by the other methods. These calculations missed their check against measurements. ωB97M-V's barriers are 13 kJ/mol (17%) off on average for molecules in water, and order 49 of 53 clearly different pairs rightly, but its differences are about as far off as the measured ones are large. Against films' etch rates it's 27 kJ/mol (30%) off for Si, Ge and their compounds, and 44 (54%) too low for metals' oxides. It orders only 24 of 35 clear pairs of films rightly, and wrongly makes nitride faster than silica in dilute HF, and Ge slower than Si in H₂O₂.", "In our oxidations by peroxides, ωB97M-V is on average 14 kJ/mol (about 12% of the barrier) above CCSD(T) at 100 highest saddles whose O–O is over 1.7 Å, by up to 49, but on average level with it at 292 shorter ones. So a barrier with a long O–O is probably too high, and its choice between two mechanisms with unlike O–O lengths is unreliable.", "The products' complex is the lowest oxidised form that was found, which may lie further steps beyond the last saddle.", "The etchant's parts start together, and the cost of bringing them together from a dilute bath is left out."], "members": [{"member": "Ge(SiH₃)₃–H", "note": "Oxidation in one step. Its zero leaves out the coming together of F⁻ and H₂O₂ from a dilute bath, whose free energy is −6 kJ/mol by ωB97M-V at 1 mol/L, from three waters round each. Its record lists a doubt.", "ωB97M-V": 173.4, "PBE0-D3(BJ)": 140.1, "r²SCAN-D4": 98.5, "LC-ωPBE-D3(BJ)": 200.9, "ωB97M-V in C-PCM": 173.6}, {"member": "Ge(GeH₃)₃–H", "note": "Oxidation in one step. Its zero leaves out the coming together of F⁻ and H₂O₂ from a dilute bath, whose free energy is −6 kJ/mol by ωB97M-V at 1 mol/L, from three waters round each. Its record lists a doubt.", "ωB97M-V": 173.2, "PBE0-D3(BJ)": 139.4, "r²SCAN-D4": 99.6, "LC-ωPBE-D3(BJ)": 198.8, "ωB97M-V in C-PCM": 175.9}], "agreement": {"margin": 4.0, "all methods": {"on_each_member's_sign": {"agree": 2, "disagree": 0}, "on_each_pair's_order": {"agree": 0, "disagree": 0, "too_close_to_tell": 1}}, "PBE0-D3(BJ) against ωB97M-V": {"on_each_member's_sign": {"agree": 2, "disagree": 0}, "on_each_pair's_order": {"agree": 0, "disagree": 0, "too_close_to_tell": 1}, "mean_difference": -33.5, "mean_absolute_difference_as_percent_of_the_mean_size": 19.4, "mean_absolute_difference_in_changes_between_members_as_percent_of_their_mean_size": null}, "r²SCAN-D4 against ωB97M-V": {"on_each_member's_sign": {"agree": 2, "disagree": 0}, "on_each_pair's_order": {"agree": 0, "disagree": 0, "too_close_to_tell": 1}, "mean_difference": -74.2, "mean_absolute_difference_as_percent_of_the_mean_size": 42.8, "mean_absolute_difference_in_changes_between_members_as_percent_of_their_mean_size": null}, "LC-ωPBE-D3(BJ) against ωB97M-V": {"on_each_member's_sign": {"agree": 2, "disagree": 0}, "on_each_pair's_order": {"agree": 0, "disagree": 0, "too_close_to_tell": 1}, "mean_difference": 26.6, "mean_absolute_difference_as_percent_of_the_mean_size": 15.3, "mean_absolute_difference_in_changes_between_members_as_percent_of_their_mean_size": null}, "ωB97M-V in C-PCM against ωB97M-V": {"on_each_member's_sign": {"agree": 2, "disagree": 0}, "on_each_pair's_order": {"agree": 0, "disagree": 0, "too_close_to_tell": 1}, "mean_difference": 1.45, "mean_absolute_difference_as_percent_of_the_mean_size": 0.8, "mean_absolute_difference_in_changes_between_members_as_percent_of_their_mean_size": null}}}, {"quantity": "the path's highest free energy above the separate reactants at 25 °C, in kJ/mol", "methods_and_checks": ["Each cluster is a free molecule, whose name gives the bond that breaks after a dash, or as atoms 1 and 2 of its SMILES, and one step's rate isn't a film's etch rate. The functionals' values are def2-TZVPD single points by PySCF 2.15.1, in SMD water unless another continuum is named, on B3LYP-D4's structures, which a learned potential proposed, and with B3LYP-D4's vibrations. Any CCSD(T) is Psi4 1.11's DLPNO, with MP2's correction to the basis limit and ωB97M-V's solvation. The separate reactants are the cluster alone, and the etchant with its waters, each at 1 mol/L but for water, which is pure. Every method's barrier is along the path whose top is the lowest found by ωB97M-V, though it may start from a minimum beside that path, and every method's highest free energy is on that same path, which needn't be the lowest by the other methods. These calculations missed their check against measurements. ωB97M-V's barriers are 13 kJ/mol (17%) off on average for molecules in water, and order 49 of 53 clearly different pairs rightly, but its differences are about as far off as the measured ones are large. Against films' etch rates it's 27 kJ/mol (30%) off for Si, Ge and their compounds, and 44 (54%) too low for metals' oxides. It orders only 24 of 35 clear pairs of films rightly, and wrongly makes nitride faster than silica in dilute HF, and Ge slower than Si in H₂O₂.", "In our oxidations by peroxides, ωB97M-V is on average 14 kJ/mol (about 12% of the barrier) above CCSD(T) at 100 highest saddles whose O–O is over 1.7 Å, by up to 49, but on average level with it at 292 shorter ones. So a barrier with a long O–O is probably too high, and its choice between two mechanisms with unlike O–O lengths is unreliable.", "The products' complex is the lowest oxidised form that was found, which may lie further steps beyond the last saddle.", "The etchant's parts start together, and the cost of bringing them together from a dilute bath is left out."], "members": [{"member": "Ge(SiH₃)₃–H", "ωB97M-V": 173.4, "PBE0-D3(BJ)": 140.1, "r²SCAN-D4": 98.5, "LC-ωPBE-D3(BJ)": 200.9, "ωB97M-V in C-PCM": 173.6}, {"member": "Ge(GeH₃)₃–H", "ωB97M-V": 173.2, "PBE0-D3(BJ)": 139.4, "r²SCAN-D4": 99.6, "LC-ωPBE-D3(BJ)": 198.8, "ωB97M-V in C-PCM": 175.9}], "agreement": {"margin": 4.0, "all methods": {"on_each_member's_sign": {"agree": 2, "disagree": 0}, "on_each_pair's_order": {"agree": 0, "disagree": 0, "too_close_to_tell": 1}}, "PBE0-D3(BJ) against ωB97M-V": {"on_each_member's_sign": {"agree": 2, "disagree": 0}, "on_each_pair's_order": {"agree": 0, "disagree": 0, "too_close_to_tell": 1}, "mean_difference": -33.5, "mean_absolute_difference_as_percent_of_the_mean_size": 19.4, "mean_absolute_difference_in_changes_between_members_as_percent_of_their_mean_size": null}, "r²SCAN-D4 against ωB97M-V": {"on_each_member's_sign": {"agree": 2, "disagree": 0}, "on_each_pair's_order": {"agree": 0, "disagree": 0, "too_close_to_tell": 1}, "mean_difference": -74.2, "mean_absolute_difference_as_percent_of_the_mean_size": 42.8, "mean_absolute_difference_in_changes_between_members_as_percent_of_their_mean_size": null}, "LC-ωPBE-D3(BJ) against ωB97M-V": {"on_each_member's_sign": {"agree": 2, "disagree": 0}, "on_each_pair's_order": {"agree": 0, "disagree": 0, "too_close_to_tell": 1}, "mean_difference": 26.6, "mean_absolute_difference_as_percent_of_the_mean_size": 15.3, "mean_absolute_difference_in_changes_between_members_as_percent_of_their_mean_size": null}, "ωB97M-V in C-PCM against ωB97M-V": {"on_each_member's_sign": {"agree": 2, "disagree": 0}, "on_each_pair's_order": {"agree": 0, "disagree": 0, "too_close_to_tell": 1}, "mean_difference": 1.45, "mean_absolute_difference_as_percent_of_the_mean_size": 0.8, "mean_absolute_difference_in_changes_between_members_as_percent_of_their_mean_size": null}}}]}